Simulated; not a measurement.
{"series": "Adsorption of oxidants on bare anatase TiO₂(001)", "what_changes": "the oxidant", "about": "These values are gathered from the members' own records, and the series may have further members that aren't given here. A pair of members is compared in the methods that have both. The methods disagree on it if two put it in opposite orders, each by more than any stated margin, and it's otherwise too close to tell if one is within that margin. Signs are counted likewise. A percentage is null where the mean size is within the margin. Agreement between methods doesn't show that they're right.", "quantities": [{"quantity": "adsorption energy, in eV", "methods_and_checks": ["Plane-wave PAW DFT, with one adsorbate in a periodic slab's cell. A learned potential proposed the poses, r²SCAN+rVV10 relaxed the best, and the other functionals took its lowest structure, which they relaxed again on metals and left as it was elsewhere, so another form may be lower in them. Each value is for the lowest structure found in which the adsorbate stays whole, counted from the clean slab and the free adsorbate, and is negative for binding. A member that reacted in every start, or in effect in its lowest structure, is missing. Reactions weren't searched for and no barrier was calculated, so a member with no remark on a lower product may be only metastable too. Members can also differ in their cell, as each one's coverage shows, and unlike surfaces in their slab's thickness and in how fully they're ended."], "members": [{"member": "H2O", "note": "0.8 per nm²; O bonded to the surface's Ti at 2.17 Å, hydrogen-bonded, with 1 Ti–O bond of the slab opened; counted from a metastable form of the clean slab; the search also met a lower product of a reaction, at -2.11 eV in r²SCAN+rVV10", "r²SCAN+rVV10": -0.85, "rev-vdW-DF2": -0.73, "RPBE-D3": -0.71, "HSE06-D3": -0.89, "ωB97M-V": -0.81}, {"member": "O2", "note": "0.8 per nm²; O partly bonded to the surface's Ti at 2.88 Å; counted from a metastable form of the clean slab; its class is unchecked against measurements", "r²SCAN+rVV10": -0.2, "rev-vdW-DF2": -0.13, "RPBE-D3": -0.06, "HSE06-D3": -0.12, "ωB97M-V": -0.15}, {"member": "O3", "note": "0.8 per nm²; O bonded to the surface's Ti at 1.86 Å, with 1 Ti–O bond of the slab opened; counted from a metastable form of the clean slab; the search also met a lower product of a reaction, at -2.15 eV in r²SCAN+rVV10", "r²SCAN+rVV10": -1.43, "rev-vdW-DF2": -1.08, "RPBE-D3": -0.67, "HSE06-D3": -1.42, "ωB97M-V": -1.43}], "agreement": {"margin": 0.05, "all methods": {"on_each_member's_sign": {"agree": 3, "disagree": 0}, "on_each_pair's_order": {"agree": 2, "disagree": 0, "too_close_to_tell": 1}}, "rev-vdW-DF2 against r²SCAN+rVV10": {"on_each_member's_sign": {"agree": 3, "disagree": 0}, "on_each_pair's_order": {"agree": 3, "disagree": 0}, "mean_difference": 0.18, "mean_absolute_difference_as_percent_of_the_mean_size": 21.8, "mean_absolute_difference_in_changes_between_members_as_percent_of_their_mean_size": 22.8}, "RPBE-D3 against r²SCAN+rVV10": {"on_each_member's_sign": {"agree": 3, "disagree": 0}, "on_each_pair's_order": {"agree": 2, "disagree": 0, "too_close_to_tell": 1}, "mean_difference": 0.347, "mean_absolute_difference_as_percent_of_the_mean_size": 41.9, "mean_absolute_difference_in_changes_between_members_as_percent_of_their_mean_size": 50.4}, "HSE06-D3 against r²SCAN+rVV10": {"on_each_member's_sign": {"agree": 3, "disagree": 0}, "on_each_pair's_order": {"agree": 3, "disagree": 0}, "mean_difference": 0.0167, "mean_absolute_difference_as_percent_of_the_mean_size": 5.2, "mean_absolute_difference_in_changes_between_members_as_percent_of_their_mean_size": 9.8}, "ωB97M-V against r²SCAN+rVV10": {"on_each_member's_sign": {"agree": 3, "disagree": 0}, "on_each_pair's_order": {"agree": 3, "disagree": 0}, "mean_difference": 0.03, "mean_absolute_difference_as_percent_of_the_mean_size": 3.6, "mean_absolute_difference_in_changes_between_members_as_percent_of_their_mean_size": 4.1}}}]}